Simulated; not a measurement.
{"material": "C2/m TaSb₂(20-1) on I-42d SiO₂(100)", "family": "metals on semiconductors and insulators", "design": {"substrate": "SiO2 I-42d", "film": "TaSb2", "fit": 1}, "method": "One abrupt interface between two stoichiometric slabs in vacuum, at 0 K, with the film strained to the substrate. Indices are on the axes of each space group's standard setting. Each crystal was relaxed beforehand in r²SCAN+rVV10 in VASP. The learned potential PET-MAD ranked its faces and endings, and with D3 chose the arrangement, and but for magnetic metals and some other magnets set the film's thinning and inner displacements and each slab's far face, which DFT holds as they are. r²SCAN+rVV10 in our DFT code (PAW, 480 eV, dipole correction) relaxed up to 6 Å on each side of the interface, and the same atoms of each slab alone, for up to three pairs of endings. The values are those of the pair with the highest work of separation less the cost of its two cuts, which is the potential's less what the bare slabs gain in DFT. That pair's bare substrate is then looked up in a table, made once beforehand, of the slabs that this library's calculations relaxed for the same cut of that face. The lowest in the same cell and on the same k-mesh is taken, unless one on another mesh, or in a smaller cell that tiles this one, is clearly lower. Any with more paired anions is passed over. The table's slab is run as it stands, in this cell and on this k-mesh, and here it's 1.08 J/m² lower than the search's own. So the work of separation, the substrate's bare levels and the dipole are that slab's. The bare film is the search's own, and may not be its lowest. The film is then joined to that slab again, as it is wherever under 0.5 J/m² of work is left. On that build the new cell ends 0.23 J/m² above the first, so the first is reported, with none of its values from that build. The field that carries the joined cell's band edges to the interface is still fitted with the search's own slab. Band edges are those of the unstrained bulk crystals in HSE06, plus any spin–orbit shift, lined up by the atoms' potentials in each slab's middle, and followed to the interface along any field there.", "check_against_measurements": {"summary": "The barriers were compared with published measurements on 249 pairs, whatever face was measured and with a pair's two barriers related by its measured gap, and were 0.45 eV off for electrons and 0.53 for holes (root mean square), with the largest misses on wide gaps. Their differences between two substrates under one metal beat predicting none, though for electrons only narrowly without the gaps of over 5 eV, but those between two metals on one substrate didn't: they were 0.44 eV off against 0.38, though 70% of those measured at 0.2 eV or more had the right sign. The works were compared with those of 62 pairs, mostly from liquid drops on ceramics or glass and then raised by 28% (the median by which the solid metals' calculated surface energies exceed their liquids' measured surface tensions), and were 0.76 J/m² too high on average, most of all on nitrides, SiC and diamond, and their differences were worse than predicting none (1.04 against 0.54 J/m²). The dipole is unchecked. Where two metals' barriers were calculated to differ by 0.65 eV or more, the measured difference was typically a third of that, so a ranking of metals is the calculation's, and may not hold in real contacts. The 25 electron barriers that were calculated at 0.6 eV or less, with 1.5 eV or more for holes, were 0.5 eV too low on average. About a fifth of the library was added after this comparison: most of its magnets, ordered alloys and semimetals, every crystal of over 24 atoms, and those with Pr, Nd or a noble gas. Eleven electron barriers with those metals, seven of them Cr's, were then 0.77 eV off, or 0.43 without Cr on BN, which was 2.2 eV too low. Three more were stopped unfinished.", "properties": {"electron barrier": {"bar": "missed, with an error in a change of substrate of 0.63 eV, against a bar of 0.40 and 1.31 for predicting no change", "least_change_taken_as_resolved": "0.65 eV"}, "hole barrier": {"bar": "missed, with an error in a change of substrate of 0.80 eV, against a bar of 0.40 and 1.71 for predicting no change", "least_change_taken_as_resolved": "0.8 eV"}}, "failed": {"a barrier's change between two metals on one substrate": "an error of 0.44 eV, against a bar of 0.40 and 0.38 for predicting no change", "work of separation": "an error in a change of 1.04 J/m², against a bar of 0.45 and 0.54 for predicting no change"}}, "known_limit": "Against measurements of liquid metals on crystals with a gap, this method's works of separation did worse than predicting no change. They are those of ideal, clean faces, and can be many times the measured ones, above all on diamond, SiC and nitrides. Our DFT code often warns that a k-mesh, which is shifted off Γ, lacks the crystal's symmetry. For 107 bulk crystals with that warning, the HSE06 gaps were within 0.1 eV of VASP's. Its effect on the slabs is untested.", "warnings": ["Nothing tests how far the two crystals would react in time, or whether this interface could be grown. Other faces, endings or oxygen contents can give very different values."], "caution": "Some of these results are doubtful; see the notes after them.", "substrate": {"formula": "SiO2", "space_group": "I-42d", "lattice_lengths_A": [4.886, 4.886, 7.298], "face": "(100)", "cells_in_the_ending": 1, "outer_planes_before_relaxing": "O, O at 0.7 Å, Si₂ at 1.2 Å, O at 1.7 Å (the cut goes through a plane of O₂, and leaves it partly filled, with O)", "on_the_relaxed_bare_face": "each element's outermost atom lies at a depth of 0.0 Å for O and 1.2 Å for Si", "hse06_gap_eV": 7.83, "r2scan_rvv10_gap_without_spin_orbit_coupling_eV": 6.53, "spin_orbit_coupling_included": false, "bare_ionisation_energy_eV": 9.83, "bare_electron_affinity_eV": 2.0}, "film": {"formula": "TaSb2", "space_group": "C2/m", "lattice_lengths_A": [10.245, 3.672, 8.328], "face": "(20-1)", "cells_in_the_ending": 1, "outer_planes_before_relaxing": "Sb, Sb at 0.3 Å, Ta at 1.0 Å, Ta at 2.1 Å", "on_the_relaxed_bare_face": "each element's outermost atom lies at a depth of 0.0 Å for Sb and 1.1 Å for Ta", "note": "The lattice lengths are the unstrained crystal's, and the bare levels the strained film's.", "bare_work_function_eV": 4.86}, "fit": "4 cells of TaSb₂(20-1) on 3 of SiO₂(100), with [010] along [001], in 107.0 Å² and 216 atoms; the film is strained by +1.3% and −0.6% in the plane and +0.0% along its normal", "values": {"electron_barrier_eV": 3.01, "hole_barrier_eV": 4.81, "work_of_separation_J_per_m2": 0.4, "shortest_distance_across_A": 1.97, "interface_dipole_eV": -0.15}, "standard_errors": {}, "definitions": {"electron_barrier_eV": "The substrate's conduction edge less the Fermi level.", "hole_barrier_eV": "The Fermi level less the substrate's valence edge.", "work_of_separation_J_per_m2": "The energy to part the interface into two relaxed slabs, with the film still strained.", "shortest_distance_across_A": "The shortest distance between an atom of the substrate and one of the film.", "interface_dipole_eV": "How far joining raises the film's levels against the substrate's, from where a common vacuum level puts them."}, "search": ["the learned potential PET-MAD, with D3's dispersion, relaxed 32 placings, and has a work of separation of 1.51 J/m² for this one, against its own bare slabs", "SiO₂ ends, before relaxing and in one cell of its face, in O, O at 0.7 Å, Si₂ at 1.2 Å, O at 1.7 Å (the cut goes through a plane of O₂, and leaves it partly filled, with O)", "TaSb₂ ends, before relaxing and in one cell of its face, in Sb, Sb at 0.3 Å, Ta at 1.0 Å, Ta at 2.1 Å"], "other_endings": [], "bonding": "shortest distance across 1.97 Å (Ta–O, the film's atom first); contacts within 1.17 times their covalent radii and 0.7 Å of both atoms' shortest: Ta–O 0.9 per nm² at 1.97 Å, Sb–O 1.9 per nm² at 2.00–2.02 Å, Sb–Si 2.8 per nm² at 2.57–2.71 Å", "structure": {"cell_A": [[0.0, 7.298, 0.0], [-14.657, 0.0, 0.0], [0.0, 0.0, 48.0]], "symbols": "O O Si Si O O O O Si Si O O O O Si Si O O O O Si Si O O O O Si Si O O O O Si Si O O O O Si Si O O O O Si Si O O O O Si Si O O O O Si Si O O O O Si Si O O O O Si Si O O O O Si Si O O O O Si Si O O O O Si Si O O O O Si Si O O O O Si Si O O O O Si Si O O O O Si Si O O O O Si Si O O O O Si Si O O O O Si Si O O O O Si Si O O O O Si Si O O Sb Sb Ta Ta Sb Sb Sb Sb Ta Ta Sb Sb Sb Sb Ta Ta Sb Sb Sb Sb Ta Ta Sb Sb Sb Sb Ta Ta Sb Sb Sb Sb Ta Ta Sb Sb Sb Sb Ta Ta Sb Sb Sb Sb Ta Ta Sb Sb Sb Sb Ta Ta Sb Sb Sb Sb Ta Ta Sb Sb Sb Sb Ta Ta Sb Sb Sb Sb Ta Ta Sb Sb", "substrate_atoms": 144, "positions_from_the_learned_potential_A": [[-5.68, 0.76, 6.9], [-8.7, 2.74, 7.58], [-9.94, 1.63, 7.96], [-7.6, 3.28, 8.54], [-6.15, 2.75, 8.69], [-7.91, 4.59, 9.36], [-9.23, 1.02, 9.34], [-6.03, 6.36, 10.02], [-7.28, 5.53, 10.57], [-4.84, 0.05, 10.52], [-8.48, 6.47, 11.06], [-5.41, 0.91, 11.76], [-6.8, 4.55, 11.76], [-8.55, 2.74, 12.46], [-4.89, 1.82, 12.99], [-7.33, 3.65, 12.99], [-6.11, 2.74, 13.52], [-7.86, 4.56, 14.21], [-9.24, 0.91, 14.21], [-6.11, 6.39, 14.91], [-7.33, 5.47, 15.43], [-9.77, 0.0, 15.43], [-8.55, 6.39, 15.96], [-5.41, 0.91, 16.65], [-6.8, 4.56, 16.65], [-8.55, 2.74, 17.35], [-4.89, 1.82, 17.88], [-7.33, 3.65, 17.88], [-6.11, 2.74, 18.4], [-7.86, 4.56, 19.1], [-9.24, 0.91, 19.1], [-6.11, 6.39, 19.79], [-7.33, 5.47, 20.32], [-9.77, 0.0, 20.32], [-8.54, 6.38, 20.84], [-5.44, 0.97, 21.48], [-6.89, 4.44, 21.48], [-8.91, 2.96, 22.52], [-5.07, 2.0, 22.65], [-7.5, 3.7, 22.78], [-6.43, 2.6, 23.27], [-7.67, 4.84, 23.89], [-9.63, 1.1, 24.28], [-5.52, 6.27, 24.66], [-6.96, 5.62, 25.09], [-9.46, 7.21, 25.34], [-7.88, 6.92, 25.42], [-6.83, 4.64, 26.34], [-0.8, 0.76, 6.9], [-3.82, 2.74, 7.58], [-5.05, 1.63, 7.96], [-2.72, 3.28, 8.54], [-1.26, 2.75, 8.69], [-3.02, 4.59, 9.36], [-4.34, 1.02, 9.34], [-1.14, 6.36, 10.02], [-2.4, 5.53, 10.57], [-14.62, 0.05, 10.52], [-3.59, 6.47, 11.06], [-0.53, 0.91, 11.76], [-1.92, 4.55, 11.76], [-3.66, 2.74, 12.46], [-0.0, 1.82, 12.99], [-2.44, 3.65, 12.99], [-1.22, 2.74, 13.52], [-2.97, 4.56, 14.21], [-4.36, 0.91, 14.21], [-1.22, 6.39, 14.91], [-2.44, 5.47, 15.43], [-4.89, 0.0, 15.43], [-3.66, 6.39, 15.96], [-0.53, 0.91, 16.65], [-1.92, 4.56, 16.65], [-3.66, 2.74, 17.35], [-0.0, 1.82, 17.88], [-2.44, 3.65, 17.88], [-1.22, 2.74, 18.4], [-2.97, 4.56, 19.1], [-4.36, 0.91, 19.1], [-1.22, 6.39, 19.79], [-2.44, 5.47, 20.32], [-4.89, 0.0, 20.32], [-3.67, 6.39, 20.87], [-0.42, 0.86, 21.63], [-1.91, 4.54, 21.51], [-4.08, 3.19, 22.18], [-0.27, 1.93, 22.83], [-2.65, 3.74, 22.69], [-1.73, 2.52, 23.13], [-2.84, 4.75, 23.93], [-4.31, 1.2, 23.82], [-0.63, 6.17, 24.59], [-2.09, 5.6, 25.05], [-4.5, 0.16, 25.02], [-3.05, 6.88, 25.37], [-1.88, 4.76, 26.4], [-10.57, 0.76, 6.9], [-13.59, 2.74, 7.58], [-0.17, 1.63, 7.96], [-12.49, 3.28, 8.54], [-11.03, 2.75, 8.69], [-12.79, 4.59, 9.36], [-14.11, 1.02, 9.34], [-10.91, 6.36, 10.02], [-12.17, 5.53, 10.57], [-9.73, 0.05, 10.52], [-13.37, 6.47, 11.06], [-10.3, 0.91, 11.76], [-11.69, 4.55, 11.76], [-13.44, 2.74, 12.46], [-9.77, 1.82, 12.99], [-12.21, 3.65, 12.99], [-10.99, 2.74, 13.52], [-12.74, 4.56, 14.21], [-14.13, 0.91, 14.21], [-10.99, 6.39, 14.91], [-12.21, 5.47, 15.43], [0.0, 0.0, 15.43], [-13.44, 6.39, 15.96], [-10.3, 0.91, 16.65], [-11.69, 4.56, 16.65], [-13.44, 2.74, 17.35], [-9.77, 1.82, 17.88], [-12.21, 3.65, 17.88], [-10.99, 2.74, 18.4], [-12.74, 4.56, 19.1], [-14.13, 0.91, 19.1], [-10.99, 6.39, 19.79], [-12.21, 5.47, 20.32], [0.0, 0.0, 20.32], [-13.43, 6.39, 20.83], [-10.2, 0.83, 21.63], [-11.8, 4.56, 21.59], [-13.89, 3.1, 22.42], [-10.01, 1.83, 22.88], [-12.43, 3.68, 22.8], [-11.46, 2.46, 23.13], [-12.52, 4.52, 24.17], [-14.48, 1.33, 24.28], [-10.35, 5.92, 24.88], [-11.9, 5.57, 25.2], [-14.29, 0.02, 25.19], [-12.73, 6.95, 24.98], [-12.07, 5.11, 26.73], [-2.58, 1.54, 41.1], [-13.17, 1.55, 40.85], [-0.62, 7.02, 39.98], [-10.83, 1.54, 38.93], [-12.93, 7.02, 38.38], [-1.44, 1.55, 37.95], [-3.32, 7.01, 36.02], [-13.79, 7.03, 35.69], [-1.23, 1.56, 35.06], [-11.5, 7.01, 33.91], [-13.6, 1.53, 33.27], [-2.08, 7.03, 32.95], [-11.33, 7.0, 30.97], [-14.41, 1.53, 30.61], [-1.86, 7.04, 29.97], [-12.1, 1.62, 28.98], [-14.23, 7.2, 27.88], [-2.56, 1.58, 27.8], [-9.91, 3.37, 41.1], [-5.84, 3.37, 40.85], [-7.95, 1.55, 39.98], [-3.5, 3.37, 38.93], [-5.6, 1.54, 38.38], [-8.77, 3.37, 37.95], [-10.64, 1.54, 36.02], [-6.46, 1.56, 35.69], [-8.56, 3.38, 35.06], [-4.17, 1.54, 33.91], [-6.27, 3.36, 33.27], [-9.41, 1.56, 32.95], [-3.96, 1.52, 31.05], [-7.13, 3.25, 30.55], [-9.31, 1.56, 30.12], [-4.71, 3.34, 29.07], [-5.38, 1.48, 27.07], [-9.95, 3.24, 27.91], [-2.58, 5.19, 41.1], [-13.17, 5.2, 40.85], [-0.62, 3.37, 39.98], [-10.83, 5.19, 38.93], [-12.93, 3.37, 38.38], [-1.44, 5.2, 37.95], [-3.32, 3.36, 36.02], [-13.79, 3.38, 35.69], [-1.23, 5.21, 35.06], [-11.5, 3.37, 33.91], [-13.6, 5.18, 33.27], [-2.08, 3.38, 32.95], [-11.3, 3.43, 31.0], [-14.39, 5.23, 30.52], [-1.88, 3.33, 30.07], [-12.11, 5.17, 28.68], [-14.26, 3.3, 28.18], [-2.82, 5.13, 28.12], [-9.91, 7.02, 41.1], [-5.84, 7.02, 40.85], [-7.95, 5.2, 39.98], [-3.5, 7.02, 38.93], [-5.6, 5.19, 38.38], [-8.77, 7.02, 37.95], [-10.64, 5.19, 36.02], [-6.46, 5.2, 35.69], [-8.56, 7.03, 35.06], [-4.17, 5.19, 33.91], [-6.27, 7.01, 33.27], [-9.41, 5.21, 32.95], [-3.93, 5.18, 31.09], [-7.13, 7.14, 30.57], [-9.26, 5.21, 29.94], [-4.72, 6.97, 29.07], [-6.8, 5.17, 28.29], [-10.03, 7.22, 27.9]], "relaxed_positions_A": [[-5.68, 0.76, 6.9], [-8.7, 2.74, 7.58], [-9.94, 1.63, 7.96], [-7.6, 3.28, 8.54], [-6.15, 2.75, 8.69], [-7.91, 4.59, 9.36], [-9.23, 1.02, 9.34], [-6.03, 6.36, 10.02], [-7.28, 5.53, 10.57], [-4.84, 0.05, 10.52], [-8.48, 6.47, 11.06], [-5.41, 0.91, 11.76], [-6.8, 4.55, 11.76], [-8.55, 2.74, 12.46], [-4.89, 1.82, 12.99], [-7.33, 3.65, 12.99], [-6.11, 2.74, 13.52], [-7.86, 4.56, 14.21], [-9.24, 0.91, 14.21], [-6.11, 6.39, 14.91], [-7.33, 5.47, 15.43], [-9.77, 0.0, 15.43], [-8.55, 6.39, 15.96], [-5.41, 0.91, 16.65], [-6.8, 4.56, 16.65], [-8.55, 2.74, 17.35], [-4.89, 1.82, 17.88], [-7.33, 3.65, 17.88], [-6.11, 2.74, 18.4], [-7.86, 4.56, 19.1], [-9.24, 0.91, 19.1], [-6.11, 6.39, 19.79], [-7.33, 5.47, 20.32], [-9.77, 0.0, 20.32], [-8.55, 6.38, 20.83], [-5.44, 0.98, 21.47], [-6.88, 4.43, 21.46], [-8.9, 2.96, 22.5], [-5.06, 2.0, 22.64], [-7.5, 3.71, 22.77], [-6.42, 2.61, 23.26], [-7.67, 4.86, 23.86], [-9.61, 1.11, 24.28], [-5.52, 6.28, 24.61], [-6.95, 5.64, 25.07], [-9.46, 7.21, 25.35], [-7.88, 6.91, 25.43], [-6.82, 4.64, 26.3], [-0.8, 0.76, 6.9], [-3.82, 2.74, 7.58], [-5.05, 1.63, 7.96], [-2.72, 3.28, 8.54], [-1.26, 2.75, 8.69], [-3.02, 4.59, 9.36], [-4.34, 1.02, 9.34], [-1.14, 6.36, 10.02], [-2.4, 5.53, 10.57], [-14.62, 0.05, 10.52], [-3.59, 6.47, 11.06], [-0.53, 0.91, 11.76], [-1.92, 4.55, 11.76], [-3.66, 2.74, 12.46], [0.0, 1.82, 12.99], [-2.44, 3.65, 12.99], [-1.22, 2.74, 13.52], [-2.97, 4.56, 14.21], [-4.36, 0.91, 14.21], [-1.22, 6.39, 14.91], [-2.44, 5.47, 15.43], [-4.89, 0.0, 15.43], [-3.66, 6.39, 15.96], [-0.53, 0.91, 16.65], [-1.92, 4.56, 16.65], [-3.66, 2.74, 17.35], [0.0, 1.82, 17.88], [-2.44, 3.65, 17.88], [-1.22, 2.74, 18.4], [-2.97, 4.56, 19.1], [-4.36, 0.91, 19.1], [-1.22, 6.39, 19.79], [-2.44, 5.47, 20.32], [-4.89, 0.0, 20.32], [-3.66, 6.39, 20.86], [-0.42, 0.87, 21.62], [-1.9, 4.54, 21.5], [-4.08, 3.19, 22.15], [-0.27, 1.92, 22.84], [-2.65, 3.75, 22.68], [-1.72, 2.53, 23.12], [-2.86, 4.76, 23.9], [-4.28, 1.19, 23.79], [-0.65, 6.15, 24.59], [-2.11, 5.61, 25.05], [-4.51, 0.19, 25.02], [-3.06, 6.89, 25.36], [-1.94, 4.74, 26.39], [-10.57, 0.76, 6.9], [-13.59, 2.74, 7.58], [-0.17, 1.63, 7.96], [-12.49, 3.28, 8.54], [-11.03, 2.75, 8.69], [-12.79, 4.59, 9.36], [-14.11, 1.02, 9.34], [-10.91, 6.36, 10.02], [-12.17, 5.53, 10.57], [-9.73, 0.05, 10.52], [-13.37, 6.47, 11.06], [-10.3, 0.91, 11.76], [-11.69, 4.55, 11.76], [-13.44, 2.74, 12.46], [-9.77, 1.82, 12.99], [-12.21, 3.65, 12.99], [-10.99, 2.74, 13.52], [-12.74, 4.56, 14.21], [-14.13, 0.91, 14.21], [-10.99, 6.39, 14.91], [-12.21, 5.47, 15.43], [0.0, 0.0, 15.43], [-13.44, 6.39, 15.96], [-10.3, 0.91, 16.65], [-11.69, 4.56, 16.65], [-13.44, 2.74, 17.35], [-9.77, 1.82, 17.88], [-12.21, 3.65, 17.88], [-10.99, 2.74, 18.4], [-12.74, 4.56, 19.1], [-14.13, 0.91, 19.1], [-10.99, 6.39, 19.79], [-12.21, 5.47, 20.32], [0.0, 0.0, 20.32], [-13.43, 6.39, 20.82], [-10.19, 0.84, 21.62], [-11.8, 4.55, 21.58], [-13.88, 3.08, 22.41], [-10.0, 1.83, 22.88], [-12.42, 3.68, 22.8], [-11.45, 2.45, 23.11], [-12.51, 4.52, 24.16], [-14.49, 1.31, 24.28], [-10.34, 5.93, 24.85], [-11.89, 5.58, 25.19], [-14.3, -0.01, 25.2], [-12.73, 6.94, 24.98], [-12.02, 5.1, 26.71], [-2.58, 1.56, 41.12], [-13.17, 1.56, 40.87], [-0.63, 7.03, 40.0], [-10.84, 1.56, 38.96], [-12.94, 7.03, 38.41], [-1.45, 1.56, 37.98], [-3.32, 7.03, 36.04], [-13.79, 7.04, 35.72], [-1.24, 1.57, 35.08], [-11.5, 7.03, 33.93], [-13.6, 1.55, 33.3], [-2.09, 7.05, 32.98], [-11.32, 7.02, 30.95], [-14.41, 1.58, 30.58], [-1.89, 7.05, 29.96], [-12.13, 1.63, 28.93], [-14.27, 7.14, 27.9], [-2.57, 1.6, 27.82], [-9.91, 3.38, 41.12], [-5.84, 3.39, 40.87], [-7.96, 1.56, 40.0], [-3.51, 3.38, 38.96], [-5.61, 1.56, 38.41], [-8.77, 3.39, 37.98], [-10.65, 1.55, 36.04], [-6.46, 1.57, 35.72], [-8.57, 3.4, 35.08], [-4.17, 1.56, 33.93], [-6.28, 3.37, 33.3], [-9.42, 1.57, 32.98], [-3.95, 1.53, 31.05], [-7.15, 3.3, 30.57], [-9.27, 1.58, 30.1], [-4.75, 3.34, 29.05], [-5.42, 1.46, 27.05], [-9.97, 3.24, 27.9], [-2.58, 5.21, 41.12], [-13.17, 5.21, 40.87], [-0.63, 3.38, 40.0], [-10.84, 5.21, 38.96], [-12.94, 3.38, 38.41], [-1.45, 5.21, 37.98], [-3.32, 3.38, 36.04], [-13.79, 3.39, 35.72], [-1.24, 5.22, 35.08], [-11.5, 3.38, 33.93], [-13.6, 5.2, 33.3], [-2.09, 3.4, 32.98], [-11.29, 3.44, 30.98], [-14.41, 5.19, 30.52], [-1.92, 3.36, 30.06], [-12.12, 5.2, 28.68], [-14.26, 3.31, 28.05], [-2.84, 5.15, 28.13], [-9.91, 7.03, 41.12], [-5.84, 7.03, 40.87], [-7.96, 5.21, 40.0], [-3.51, 7.03, 38.96], [-5.61, 5.21, 38.41], [-8.77, 7.03, 37.98], [-10.65, 5.2, 36.04], [-6.46, 5.22, 35.72], [-8.57, 7.04, 35.08], [-4.17, 5.2, 33.93], [-6.28, 7.02, 33.3], [-9.42, 5.22, 32.98], [-3.93, 5.2, 31.07], [-7.15, 7.12, 30.58], [-9.25, 5.22, 29.93], [-4.77, 6.99, 29.07], [-6.81, 5.17, 28.25], [-10.06, 7.25, 27.92]], "largest_force_eV_per_A": 0.016}, "notes_on_the_results": {"warnings": ["Alone, the slab of SiO₂ has states deep in its gap, as a face that isn't fully reconstructed does. Its bare levels, the dipole and the work may therefore be far from a real surface's, and so may the line-up where the crystals hardly bond.", "TaSb₂ has few states at its Fermi level, which its faces, strain or doping can therefore move, and it's calculated without spin–orbit coupling.", "The joined cell has rearranged, moving an atom of Sb in TaSb₂ by 1.9 Å, and another search could end elsewhere.", "Alone, the slab of SiO₂ has rearranged, moving an atom of O by 2.2 Å. Its bare levels are that slab's, and the work is measured against it.", "The comparison with measurements had each search's own bare slabs and joined cell, so it doesn't test a work that is found this way."]}, "run_times": ["structure search with the learned potential PET-MAD and D3 (216 atoms): 1,070 s on 16 vCPUs (AMD EPYC).", "r²SCAN+rVV10 potentials and edges of a bulk crystal in our DFT code (6 atoms): 6 s on 16 vCPUs (AMD EPYC).", "HSE06 band edges of a bulk crystal in our DFT code (6 atoms): 8 s on 16 vCPUs (AMD EPYC).", "r²SCAN+rVV10 relaxation of a slab in our DFT code, 3 runs (72 to 216 atoms): 142 to 1,017 s each on 16 vCPUs (AMD EPYC).", "r²SCAN+rVV10 single point of a slab in our DFT code, 2 runs (144 to 216 atoms): 154 to 523 s each on 60 vCPUs (AMD EPYC, Intel Xeon).", "r²SCAN+rVV10 single point of a slab in our DFT code (72 atoms): 156 s on 16 vCPUs (AMD EPYC).", "r²SCAN+rVV10 single point of the table's slab in our DFT code (144 atoms): 483 s on 16 vCPUs (Intel Xeon).", "r²SCAN+rVV10 single point of a slab in our DFT code, 2 runs (216 atoms): 449 to 1,603 s each on 60 vCPUs (AMD EPYC, Intel Xeon).", "r²SCAN+rVV10 single point of a slab in our DFT code (144 atoms): 54 s on 32 vCPUs (AMD EPYC).", "r²SCAN+rVV10 single point of a slab in our DFT code (72 atoms): 654 s on 16 vCPUs (Intel Xeon).", "potentials and band edges of a bulk crystal in our DFT code, in r²SCAN+rVV10 (6 atoms): 9 s on 16 vCPUs (AMD EPYC).", "search of a film's placings with the learned potential PET-MAD and D3 (216 atoms): 84 s on 16 vCPUs (Intel Xeon).", "r²SCAN+rVV10 relaxation of a slab in our DFT code (216 atoms): 383 s on 32 vCPUs (AMD EPYC).", "HSE06 band edges of SiO₂, at listed points and over the zone, in our DFT code (6 atoms): 9 s on 16 vCPUs (AMD EPYC)."]}